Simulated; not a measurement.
{"subject": "Diffusion of C along the Σ17 (530)[001] symmetric tilt boundary of Mo (bcc)", "series": ["Solutes and the host's own atoms diffusing along the Σ17 (530)[001] symmetric tilt boundary of Mo (bcc), in which the moving element changes", "Diffusion of C along grain boundaries of Mo (bcc), in which the boundary changes", "Diffusion of C along the Σ17 (530)[001] symmetric tilt boundary of metals, in which the host changes"], "method": "Plane-wave PAW r²SCAN, at a cutoff of 450 eV, with no spin–orbit coupling, zero-point energy, tunnelling or entropy. The periodic cell has 144 sites and one defect, 9.5 Å from its images. Its size is fixed, as are the atoms at its second boundary, 13.2 Å away. The perfect crystal's cell has 128 sites, and meshes that are about as dense. A learned potential proposed the defect's forms and the hops between them, some of several atoms at once, within about 4.5 Å of the boundary. An optimiser of ours then relaxed on r²SCAN's forces the forms that might be lowest, and the forms and saddles of the lowest routes, aiming at 0.03 eV/Å, on 4 k-points and with a Gaussian smearing of 0.25 eV. Those runs had no spin. Hops in which atoms pass from site to site in a ring round the cell were left out. Each relaxed hop was traced from end to end, in steps that move no atom by more than about 1 Å, so a short one may have no points but its ends and its top. No frequencies were calculated. Each energy is a single point on 25 k-points, with a search for lower electronic states, extrapolated from a smearing of 0.15 eV. There the program solves a few k-points and interpolates to the rest, and the search's trials take a coarser mesh. The other methods are such single points on r²SCAN's deciding structures, on 25 k-points, scaled to their own volume of Mo: PBEsol (390 eV, lengths × 0.9932) and RPBE (390 eV, lengths × 1.008). Lengths, charges and moments are r²SCAN's. A route is a chain of hops that carries C on without end, at least partly along the named direction, and its migration barrier is its highest point over that defect's lowest form. Each activation energy counts from the lowest state in its own cell, so where the boundary binds the mover it can have a higher one than the crystal and still carry more. An activation energy adds the cost of forming that defect from the lowest state of C in the same cell, with the host's atoms taken from or given to the perfect crystal. C was made to travel only as an interstitial.", "known_errors": "In random cases without a gap, a second search, twice as hard and on another potential, changed the easiest direction's value by 0.03 eV on average (2% of the mean value), and by over 0.1 eV in 4 of 32, and the other direction's by 0.02 eV on average (1% of the mean value), and by over 0.1 eV in 3 of 32. In tests, mostly of metals' grain boundaries, a new search in a cell of about twice the area changed the easiest direction's value by 0.15 eV on average (8% of the mean value), and by over 0.1 eV in 7 of 12, and the other direction's by 0.13 eV on average (6% of the mean value), and by over 0.1 eV in 3 of 11. One ordered boundary or interface at 0 K isn't a real one, which is more disordered and has many routes.", "lab_check": "This sort missed its lab check, of activation energies in metals. Differences between guests in one metal were off by 0.41 eV, or 148% of their measured size. Differences between metals' self-diffusion were off by 0.50 eV, or 54% of their measured size. Most guests' measurements are of the triple product, which includes segregation, and were compared with the route's top over the guest in the perfect crystal. The median of three of our higher-energy boundaries stood for a polycrystal. Each was taken in its easiest direction, though a real polycrystal needs the harder ones too.", "clean_boundary": {"method": "r²SCAN", "crystal": "bcc", "sigma": 17, "disorientation_deg": 28.07, "energy_J_m2": 2.053, "excess_volume_A": 0.22, "work_of_separation_J_m2": 4.55, "roomiest_hole_radius_A": 2.0, "roomiest_hole_radius_in_the_bulk_A": 1.76, "repeat_in_coincidence_cells": 1, "found_by": "A search of 2,924 trials on interatomic potentials, ranked by the learned PET-MAD, varied the grains' slide, the boundary's number of atoms and its repeat, at the crystal's composition. r²SCAN relaxed the lowest candidates, and this is the lowest of those that ended soundly, or the simplest that ties with it."}, "in_the_perfect_crystal": [{"defect": "C on a site", "searched": {"PET-MAD": {"starts": 5, "forms": 1}, "r²SCAN": {"forms": 1}}, "forms": [{"form": "A", "C": {"neighbours_A": {"Mo": [2.12, 2.12, 2.12, 2.12, 2.12]}, "next_atom_beyond_those_A": 3.42, "Voronoi_volume_A3": 13.0, "from_the_nearest_Mo_site_A": 1.31, "Bader_charge_e": -1.35}, "over_the_lowest_form_eV": {"r²SCAN": 0.0}}], "lowest_form_over_the_lowest_state_of_C_here_eV": {"r²SCAN": 1.39, "PBEsol": 1.29, "RPBE": 1.24}}, {"defect": "C as an interstitial", "searched": {"PET-MAD": {"starts": 18, "forms": 1, "paths": 9}, "r²SCAN": {"forms": 1, "paths": 1}}, "forms": [{"form": "A", "C": {"neighbours_A": {"Mo": [1.94, 1.94, 2.18, 2.18, 2.18, 2.18]}, "next_atom_beyond_those_A": 3.54, "Voronoi_volume_A3": 9.2, "Bader_charge_e": -1.55}, "over_the_lowest_form_eV": {"r²SCAN": 0.0}}], "lowest_form_over_the_lowest_state_of_C_here_eV": {"r²SCAN": 0.0, "PBEsol": 0.0, "RPBE": 0.0}, "main_hops": [{"hop": 1, "between_forms": ["A", "A"], "atoms_that_move_A": [["C", 1.58]], "C_at_the_top": {"neighbours_A": {"Mo": [1.98, 1.99, 1.99, 1.99]}, "next_atom_beyond_those_A": 2.82, "Voronoi_volume_A3": 10.2, "Bader_charge_e": -1.39}, "top_over_its_two_ends_eV": {"r²SCAN": [1.32, 1.32]}, "top_over_the_lowest_form_eV": {"r²SCAN": 1.32}}], "lowest_route_in_any_direction": {"hops_in_a_repeat": 2, "repeat_A": 3.15, "highest_hop": 1, "migration_barrier_eV": {"r²SCAN": 1.32, "PBEsol": 1.33, "RPBE": 1.24}}}], "at_the_boundary": [{"defect": "C on a site", "searched": {"PET-MAD": {"starts": 24, "forms": 9}, "r²SCAN": {"forms": 2}}, "forms": [{"form": "A", "C": {"height_A": 1.17, "neighbours_A": {"Mo": [2.11, 2.15, 2.18, 2.2, 2.21, 2.27]}, "next_atom_beyond_those_A": 3.28, "Voronoi_volume_A3": 11.0, "from_the_nearest_Mo_site_A": 0.99, "Bader_charge_e": -1.52}, "host_atoms_well_off_their_sites": 1, "over_the_lowest_form_eV": {"r²SCAN": 0.0}}], "lowest_form_over_the_lowest_state_of_C_here_eV": {"r²SCAN": 1.6, "PBEsol": 1.53, "RPBE": 1.41}}, {"defect": "C as an interstitial", "searched": {"PET-MAD": {"starts": 118, "forms": 28, "paths": 490}, "r²SCAN": {"forms": 3, "paths": 3, "further_tops_looked_at": 6}}, "forms": [{"form": "A", "C": {"height_A": 0.52, "neighbours_A": {"Mo": [2.12, 2.15, 2.16, 2.18, 2.36, 2.38, 2.63, 2.7]}, "next_atom_beyond_those_A": 3.5, "Voronoi_volume_A3": 10.5, "Bader_charge_e": -1.47}, "over_the_lowest_form_eV": {"r²SCAN": 0.0}}, {"form": "B", "C": {"height_A": 1.63, "neighbours_A": {"Mo": [2.04, 2.08, 2.09, 2.11, 2.21, 2.23]}, "next_atom_beyond_those_A": 3.37, "Voronoi_volume_A3": 9.9, "Bader_charge_e": -1.54}, "over_the_lowest_form_eV": {"r²SCAN": 0.41}}, {"form": "C", "C": {"height_A": 1.05, "neighbours_A": {"Mo": [2.03, 2.07, 2.09, 2.12, 2.17]}, "next_atom_beyond_those_A": 3.06, "Voronoi_volume_A3": 11.3, "Bader_charge_e": -1.39}, "over_the_lowest_form_eV": {"r²SCAN": 1.0}}], "lowest_form_over_the_lowest_state_of_C_here_eV": {"r²SCAN": 0.0, "PBEsol": 0.0, "RPBE": 0.0}, "main_hops": [{"hop": 1, "between_forms": ["A", "C"], "atoms_that_move_A": [["C", 1.97], ["Mo", 0.84]], "C_at_the_top": {"height_A": 0.82, "neighbours_A": {"Mo": [2.01, 2.03, 2.18, 2.22, 2.27]}, "next_atom_beyond_those_A": 2.69, "Voronoi_volume_A3": 11.2, "Bader_charge_e": -1.42}, "top_over_its_two_ends_eV": {"r²SCAN": [1.07, 0.06]}, "top_over_the_lowest_form_eV": {"r²SCAN": 1.07}}, {"hop": 2, "between_forms": ["B", "C"], "atoms_that_move_A": [["C", 1.9]], "C_at_the_top": {"height_A": 1.68, "neighbours_A": {"Mo": [1.98, 1.99]}, "next_atom_beyond_those_A": 2.32, "Voronoi_volume_A3": 11.4, "Bader_charge_e": -1.36}, "top_over_its_two_ends_eV": {"r²SCAN": [0.88, 0.28]}, "top_over_the_lowest_form_eV": {"r²SCAN": 1.29}}, {"hop": 3, "between_forms": ["A", "B"], "atoms_that_move_A": [["C", 2.74]], "C_at_the_top": {"height_A": 0.73, "neighbours_A": {"Mo": [1.97, 1.99, 2.04, 2.13, 2.31]}, "next_atom_beyond_those_A": 2.9, "Voronoi_volume_A3": 10.9, "Bader_charge_e": -1.4}, "top_over_its_two_ends_eV": {"r²SCAN": [1.9, 1.49]}, "top_over_the_lowest_form_eV": {"r²SCAN": 1.9}}], "lowest_route_along_[001]": {"hops_in_a_repeat": 6, "repeat_A": {"[001]": 4.72, "[3-50]": 9.19}, "highest_hop": 3, "migration_barrier_eV": {"r²SCAN": 1.9, "PBEsol": 1.97, "RPBE": 1.72}}, "lowest_route_along_[3-50]": {"hops_in_a_repeat": 6, "repeat_A": {"[001]": 4.72, "[3-50]": 9.19}, "highest_hop": 3, "migration_barrier_eV": {"r²SCAN": 1.9, "PBEsol": 1.97, "RPBE": 1.72}}}], "result": {"in the perfect crystal": {"carried_in_r²SCAN_by": "C as an interstitial", "activation_energy_eV": {"r²SCAN": 1.32, "PBEsol": 1.33, "RPBE": 1.24}}, "along [001]": {"carried_in_r²SCAN_by": "C as an interstitial", "activation_energy_eV": {"r²SCAN": 1.9, "PBEsol": 1.97, "RPBE": 1.72}}, "along [3-50]": {"carried_in_r²SCAN_by": "C as an interstitial", "activation_energy_eV": {"r²SCAN": 1.9, "PBEsol": 1.97, "RPBE": 1.72}}, "segregation_energy_eV_negative_if_bound": {"r²SCAN": -2.27, "PBEsol": -2.22, "RPBE": -2.02}, "easiest_top_over_the_lowest_state_in_the_perfect_crystal_eV": {"r²SCAN": -0.36, "PBEsol": -0.25, "RPBE": -0.3}, "easiest_direction_less_the_perfect_crystal_eV": {"r²SCAN": 0.59, "PBEsol": 0.64, "RPBE": 0.48}, "agreement": "The methods agree on the sign. In r²SCAN, PBEsol and RPBE the activation energy is higher along the boundary. They span 0.16 eV, or 25% of the largest.", "with_the_segregation_energy_counted": {"about": "That difference plus the segregation energy is the change in the activation energy of the flux of C, while it's dilute and in equilibrium with the perfect crystal. A strongly bound one soon fills its sites, and then gains less.", "easiest_direction_less_the_perfect_crystal_eV": {"r²SCAN": -1.68, "PBEsol": -1.59, "RPBE": -1.54}, "agreement": "The methods agree on the sign. In r²SCAN, PBEsol and RPBE that flux has a lower activation energy along the boundary. They span 0.14 eV, or 8% of the largest."}, "log10_rates": {"about": "The common logarithm of (kT/h) exp(−E/kT), per second, with that activation energy as E. The prefactor is assumed, and entropies and correlation are left out, so it may be off by a few powers of ten.", "at_100_C": {"easiest direction": {"r²SCAN": -12.8, "PBEsol": -13.7, "RPBE": -10.3, "spread": 3.4}, "perfect crystal": {"r²SCAN": -4.9, "PBEsol": -5.1, "RPBE": -3.9, "spread": 1.2}}, "at_400_C": {"easiest direction": {"r²SCAN": -1.1, "PBEsol": -1.6, "RPBE": 0.3, "spread": 1.9}, "perfect crystal": {"r²SCAN": 3.3, "PBEsol": 3.2, "RPBE": 3.9, "spread": 0.7}}}}, "structures": {"of": "C as an interstitial, at the boundary, relaxed in r²SCAN", "cell_A": [[9.4523, 0.0, 0.0], [4.7262, 9.186, 0.0], [0.0, 0.0, 26.3686]], "boundary_at_z_A": 13.18, "symbols": "Mo Mo Mo Mo Mo Mo Mo Mo Mo Mo Mo Mo Mo Mo Mo Mo Mo Mo Mo Mo Mo Mo Mo Mo Mo Mo Mo Mo Mo Mo Mo Mo Mo Mo Mo Mo Mo Mo Mo Mo Mo Mo Mo Mo Mo Mo Mo Mo Mo Mo Mo Mo Mo Mo Mo Mo Mo Mo Mo Mo Mo Mo Mo Mo Mo Mo Mo Mo Mo Mo Mo Mo Mo Mo Mo Mo Mo Mo Mo Mo Mo Mo Mo Mo Mo Mo Mo Mo Mo Mo Mo Mo Mo Mo Mo Mo Mo Mo Mo Mo Mo Mo Mo Mo Mo Mo Mo Mo Mo Mo Mo Mo Mo Mo Mo Mo Mo Mo Mo Mo Mo Mo Mo Mo Mo Mo Mo Mo Mo Mo Mo Mo Mo Mo Mo Mo Mo Mo Mo Mo Mo Mo Mo Mo C", "lowest_form_A": [[0.13, 4.9, 0.52], [1.66, 7.1, 0.65], [2.12, 0.15, 1.61], [0.5, 2.29, 1.95], [-0.29, 6.89, 24.42], [1.33, 4.75, 24.76], [2.45, 2.51, 25.72], [0.92, 0.31, 25.84], [3.28, 4.9, 0.52], [4.81, 7.1, 0.65], [5.27, 0.15, 1.61], [3.65, 2.29, 1.95], [2.86, 6.89, 24.42], [4.48, 4.75, 24.76], [5.6, 2.51, 25.72], [4.07, 0.31, 25.84], [6.44, 4.9, 0.52], [7.96, 7.1, 0.65], [8.42, 0.15, 1.61], [6.8, 2.29, 1.95], [6.01, 6.89, 24.42], [7.63, 4.75, 24.76], [8.75, 2.51, 25.72], [7.22, 0.31, 25.84], [1.9, 4.43, 2.58], [0.34, 6.62, 3.04], [-1.15, 8.74, 3.64], [2.0, 1.75, 4.18], [0.4, 3.89, 4.7], [1.98, 6.05, 5.23], [0.42, 8.19, 5.78], [0.42, 1.17, 6.31], [1.99, 3.33, 6.87], [0.41, 5.48, 7.39], [-1.14, 7.64, 7.93], [2.01, 0.62, 8.48], [0.41, 2.74, 9.03], [1.96, 4.95, 9.53], [0.49, 7.06, 10.13], [0.53, 0.06, 10.58], [1.92, 2.2, 11.31], [0.25, 4.35, 11.56], [-0.82, 6.58, 12.6], [0.77, 8.74, 12.64], [1.35, 4.31, 13.73], [-0.24, 2.14, 13.97], [-0.56, 9.11, 14.74], [1.07, 6.95, 15.15], [-0.38, 4.82, 15.77], [1.17, 2.61, 16.29], [2.7, 0.47, 16.83], [-0.44, 7.48, 17.35], [1.16, 5.32, 17.9], [-0.42, 3.15, 18.43], [1.15, 0.99, 18.99], [1.15, 8.02, 19.5], [-0.41, 5.86, 20.06], [1.16, 3.68, 20.59], [2.74, 1.52, 21.14], [-0.41, 8.54, 21.68], [1.2, 6.39, 22.2], [-0.37, 4.19, 22.72], [1.11, 2.06, 23.34], [1.1, 9.05, 23.79], [5.06, 4.43, 2.58], [3.49, 6.62, 3.04], [2.0, 8.74, 3.64], [5.15, 1.75, 4.18], [3.56, 3.89, 4.7], [5.13, 6.05, 5.23], [3.57, 8.2, 5.78], [3.57, 1.18, 6.31], [5.14, 3.33, 6.87], [3.57, 5.49, 7.39], [2.01, 7.63, 7.93], [5.17, 0.62, 8.46], [3.55, 2.75, 9.02], [5.12, 4.96, 9.53], [3.65, 7.07, 10.14], [3.68, 0.03, 10.56], [5.04, 2.23, 11.22], [3.39, 4.4, 11.57], [2.33, 6.6, 12.55], [3.91, 8.86, 12.65], [4.51, 4.34, 13.74], [2.84, 2.17, 14.09], [2.59, 9.11, 14.74], [4.22, 6.95, 15.14], [2.77, 4.83, 15.79], [4.34, 2.62, 16.28], [5.85, 0.47, 16.82], [2.71, 7.48, 17.36], [4.31, 5.33, 17.9], [2.73, 3.16, 18.43], [4.3, 0.99, 18.98], [4.31, 8.02, 19.51], [2.74, 5.85, 20.06], [4.32, 3.68, 20.59], [5.89, 1.52, 21.14], [2.74, 8.54, 21.68], [4.35, 6.39, 22.2], [2.78, 4.19, 22.72], [4.26, 2.06, 23.33], [4.26, 9.05, 23.79], [8.21, 4.43, 2.58], [6.64, 6.62, 3.04], [5.16, 8.74, 3.64], [8.31, 1.75, 4.17], [6.71, 3.89, 4.7], [8.28, 6.05, 5.23], [6.72, 8.2, 5.79], [6.72, 1.17, 6.31], [8.29, 3.33, 6.87], [6.72, 5.49, 7.39], [5.16, 7.64, 7.94], [8.32, 0.62, 8.48], [6.71, 2.76, 9.0], [8.26, 4.95, 9.54], [6.79, 7.06, 10.14], [6.83, 0.05, 10.56], [8.16, 2.22, 11.28], [6.55, 4.38, 11.58], [5.47, 6.63, 12.6], [7.08, 8.77, 12.65], [7.65, 4.27, 13.74], [5.98, 2.13, 13.96], [5.75, 9.11, 14.75], [7.37, 6.94, 15.14], [5.92, 4.81, 15.78], [7.48, 2.6, 16.25], [9.0, 0.47, 16.82], [5.86, 7.48, 17.36], [7.46, 5.32, 17.89], [5.89, 3.15, 18.43], [7.45, 0.99, 18.98], [7.46, 8.01, 19.51], [5.89, 5.85, 20.06], [7.47, 3.68, 20.58], [9.04, 1.52, 21.14], [5.89, 8.54, 21.68], [7.5, 6.39, 22.2], [5.93, 4.19, 22.72], [7.41, 2.06, 23.33], [7.41, 9.05, 23.79], [3.96, 1.06, 12.66]], "top_of_the_easiest_route_A": [[0.13, 4.9, 0.52], [1.66, 7.1, 0.65], [2.12, 0.15, 1.61], [0.5, 2.29, 1.95], [-0.29, 6.89, 24.42], [1.33, 4.75, 24.76], [2.45, 2.51, 25.72], [0.92, 0.31, 25.84], [3.28, 4.9, 0.52], [4.81, 7.1, 0.65], [5.27, 0.15, 1.61], [3.65, 2.29, 1.95], [2.86, 6.89, 24.42], [4.48, 4.75, 24.76], [5.6, 2.51, 25.72], [4.07, 0.31, 25.84], [6.44, 4.9, 0.52], [7.96, 7.1, 0.65], [8.42, 0.15, 1.61], [6.8, 2.29, 1.95], [6.01, 6.89, 24.42], [7.63, 4.75, 24.76], [8.75, 2.51, 25.72], [7.22, 0.31, 25.84], [1.9, 4.44, 2.58], [0.33, 6.63, 3.03], [-1.16, 8.75, 3.64], [1.99, 1.76, 4.17], [0.39, 3.91, 4.7], [1.96, 6.06, 5.22], [0.4, 8.21, 5.78], [0.4, 1.19, 6.3], [1.96, 3.36, 6.86], [0.39, 5.52, 7.39], [-1.16, 7.67, 7.94], [1.98, 0.65, 8.45], [0.37, 2.79, 9.0], [1.93, 4.99, 9.54], [0.45, 7.1, 10.16], [0.45, 0.09, 10.52], [1.83, 2.23, 11.26], [0.22, 4.38, 11.55], [-0.7, 6.45, 12.96], [1.17, 8.87, 12.64], [1.36, 4.24, 13.72], [-0.19, 2.07, 13.96], [-0.5, 9.09, 14.65], [1.12, 6.93, 15.17], [-0.36, 4.78, 15.78], [1.22, 2.59, 16.27], [2.76, 0.45, 16.83], [-0.41, 7.47, 17.35], [1.18, 5.3, 17.9], [-0.39, 3.14, 18.45], [1.18, 0.98, 19.0], [1.18, 8.0, 19.52], [-0.39, 5.84, 20.06], [1.18, 3.66, 20.59], [2.75, 1.51, 21.15], [-0.4, 8.53, 21.68], [1.21, 6.38, 22.2], [-0.36, 4.18, 22.73], [1.12, 2.06, 23.34], [1.11, 9.04, 23.79], [5.05, 4.44, 2.58], [3.49, 6.63, 3.03], [2.0, 8.75, 3.64], [5.14, 1.76, 4.17], [3.54, 3.9, 4.69], [5.11, 6.06, 5.22], [3.55, 8.21, 5.77], [3.55, 1.19, 6.3], [5.12, 3.36, 6.86], [3.54, 5.51, 7.39], [1.98, 7.64, 7.91], [5.13, 0.66, 8.43], [3.52, 2.78, 9.0], [5.09, 4.97, 9.54], [3.6, 7.07, 10.14], [3.64, 0.13, 10.55], [5.02, 2.24, 11.26], [3.39, 4.35, 11.56], [2.43, 6.49, 12.8], [3.93, 8.76, 12.65], [4.52, 4.26, 13.73], [2.92, 2.11, 13.99], [2.71, 9.12, 14.82], [4.25, 6.92, 15.17], [2.8, 4.79, 15.77], [4.36, 2.57, 16.26], [5.89, 0.44, 16.83], [2.74, 7.45, 17.39], [4.33, 5.29, 17.91], [2.76, 3.14, 18.44], [4.33, 0.97, 18.99], [4.33, 7.99, 19.52], [2.76, 5.83, 20.07], [4.33, 3.66, 20.6], [5.9, 1.51, 21.15], [2.75, 8.53, 21.68], [4.36, 6.38, 22.2], [2.79, 4.18, 22.73], [4.27, 2.05, 23.34], [4.26, 9.04, 23.8], [8.2, 4.44, 2.58], [6.64, 6.63, 3.03], [5.15, 8.74, 3.64], [8.29, 1.76, 4.17], [6.69, 3.9, 4.69], [8.26, 6.07, 5.23], [6.7, 8.21, 5.78], [6.7, 1.19, 6.3], [8.27, 3.36, 6.86], [6.7, 5.51, 7.38], [5.14, 7.64, 7.92], [8.3, 0.65, 8.42], [6.67, 2.78, 9.0], [8.24, 4.98, 9.53], [6.74, 7.08, 10.12], [6.82, 0.09, 10.42], [8.13, 2.2, 11.29], [6.54, 4.37, 11.57], [5.49, 6.55, 12.57], [6.78, 8.83, 12.62], [7.66, 4.19, 13.75], [6.08, 2.12, 14.04], [5.8, 9.08, 14.84], [7.38, 6.91, 15.19], [5.94, 4.78, 15.79], [7.52, 2.59, 16.3], [9.05, 0.46, 16.87], [5.9, 7.44, 17.4], [7.49, 5.3, 17.91], [5.91, 3.13, 18.44], [7.48, 0.97, 19.0], [7.48, 8.0, 19.52], [5.91, 5.83, 20.07], [7.49, 3.66, 20.6], [9.05, 1.51, 21.15], [5.9, 8.53, 21.68], [7.51, 6.38, 22.2], [5.94, 4.18, 22.73], [7.42, 2.05, 23.34], [7.41, 9.04, 23.79], [3.99, -0.76, 12.45]]}, "run_times": ["search for forms and paths on the learned potential PET-MAD, 10 runs (128 to 145 atoms): 2 to 1,552 s each on 8 vCPUs (AMD EPYC).", "search for forms and paths on the learned potential PET-MAD (145 atoms): 3,561 s on 16 vCPUs (AMD EPYC).", "r²SCAN relaxations of forms, paths and saddles in the DFT code, 15 runs (128 to 145 atoms): 172 to 2,277 s each on 8 vCPUs (AMD EPYC, Intel Xeon).", "r²SCAN single point, with a search for lower electronic states, in the DFT code, 10 runs (128 to 145 atoms): 32 to 58 s each on one H100.", "PBEsol stresses of the perfect crystal, for its lattice, in the DFT code (1 atoms): 5 s on 16 vCPUs (AMD EPYC).", "PBEsol single point, with a search for lower electronic states, in the DFT code, 7 runs (128 to 145 atoms): 25 to 32 s each on one H100.", "RPBE stresses of the perfect crystal, for its lattice, in the DFT code (1 atoms): 4 s on 16 vCPUs (AMD EPYC).", "RPBE single point, with a search for lower electronic states, in the DFT code, 7 runs (128 to 145 atoms): 18 to 31 s each on one H100.", "r²SCAN single point, with a search for lower electronic states, in the DFT code (144 atoms): 51 s on one H200.", "r²SCAN single point, with a search for lower electronic states, in the DFT code (128 atoms): 265 s on 16 vCPUs (AMD EPYC).", "PBEsol single point, with a search for lower electronic states, in the DFT code (128 atoms): 24 s on one H200.", "RPBE single point, with a search for lower electronic states, in the DFT code (128 atoms): 18 s on one H200."]}